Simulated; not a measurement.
{"material": "P4₂/n Hf₃Ge(100) on I4₁/a CaWO₄(001)", "family": "metals on semiconductors and insulators", "design": {"substrate": "CaWO4", "film": "Hf3Ge", "fit": 1}, "method": "One abrupt interface between two stoichiometric slabs in vacuum, at 0 K, with the film strained to the substrate. Indices are on the axes of each space group's standard setting. Each crystal was relaxed beforehand in r²SCAN+rVV10 in VASP. The learned potential PET-MAD ranked its faces and endings, and with D3 chose the arrangement, and but for magnetic metals and some other magnets set the film's thinning and inner displacements and each slab's far face, which DFT holds as they are. r²SCAN+rVV10 in our DFT code (PAW, 480 eV, dipole correction) relaxed up to 6 Å on each side of the interface, and the same atoms of each slab alone, for up to three pairs of endings. The values are those of the pair with the highest work of separation less the cost of its two cuts, which is the potential's less what the bare slabs gain in DFT. Band edges are those of the unstrained bulk crystals in HSE06, plus any spin–orbit shift from r²SCAN in VASP, lined up by the atoms' potentials in each slab's middle, and followed to the interface along any field there.", "check_against_measurements": {"summary": "The barriers were compared with published measurements on 249 pairs, whatever face was measured and with a pair's two barriers related by its measured gap, and were 0.45 eV off for electrons and 0.53 for holes (root mean square), with the largest misses on wide gaps. Their differences between two substrates under one metal beat predicting none, though for electrons only narrowly without the gaps of over 5 eV, but those between two metals on one substrate didn't: they were 0.44 eV off against 0.38, though 70% of those measured at 0.2 eV or more had the right sign. The works were compared with those of 62 pairs, mostly from liquid drops on ceramics or glass and then raised by 28% (the median by which the solid metals' calculated surface energies exceed their liquids' measured surface tensions), and were 0.76 J/m² too high on average, most of all on nitrides, SiC and diamond, and their differences were worse than predicting none (1.04 against 0.54 J/m²). The dipole is unchecked. Where two metals' barriers were calculated to differ by 0.65 eV or more, the measured difference was typically a third of that, so a ranking of metals is the calculation's, and may not hold in real contacts. The 25 electron barriers that were calculated at 0.6 eV or less, with 1.5 eV or more for holes, were 0.5 eV too low on average. About a fifth of the library was added after this comparison: most of its magnets, ordered alloys and semimetals, every crystal of over 24 atoms, and those with Pr, Nd or a noble gas. Eleven electron barriers with those metals, seven of them Cr's, were then 0.77 eV off, or 0.43 without Cr on BN, which was 2.2 eV too low. Three more were stopped unfinished.", "properties": {"electron barrier": {"bar": "missed, with an error in a change of substrate of 0.63 eV, against a bar of 0.40 and 1.31 for predicting no change", "least_change_taken_as_resolved": "0.65 eV"}, "hole barrier": {"bar": "missed, with an error in a change of substrate of 0.80 eV, against a bar of 0.40 and 1.71 for predicting no change", "least_change_taken_as_resolved": "0.8 eV"}}, "failed": {"a barrier's change between two metals on one substrate": "an error of 0.44 eV, against a bar of 0.40 and 0.38 for predicting no change", "work of separation": "an error in a change of 1.04 J/m², against a bar of 0.45 and 0.54 for predicting no change"}}, "known_limit": "Against measurements of liquid metals on crystals with a gap, this method's works of separation did worse than predicting no change. They are those of ideal, clean faces, and can be many times the measured ones, above all on diamond, SiC and nitrides. Our DFT code often warns that a k-mesh, which is shifted off Γ, lacks the crystal's symmetry. For 107 bulk crystals with that warning, the HSE06 gaps were within 0.1 eV of VASP's. Its effect on the slabs is untested.", "warnings": ["Only those faces of Hf₃Ge that have small cells were tried, so it may have one of lower energy.", "Nothing tests how far the two crystals would react in time, or whether this interface could be grown. Other faces, endings or oxygen contents can give very different values."], "caution": "Some of these results are doubtful; see the notes after them.", "substrate": {"formula": "CaWO4", "space_group": "I4_1/a", "lattice_lengths_A": [5.222, 5.222, 11.258], "face": "(001)", "cells_in_the_ending": 1, "outer_planes_before_relaxing": "O₂, CaW at 1.0 Å, O₂ at 2.0 Å, O₂ at 2.8 Å", "on_the_relaxed_bare_face": "each element's outermost atom lies at a depth of 0.0 Å for O, 1.0 Å for W and 1.0 Å for Ca", "hse06_gap_eV": 5.58, "r2scan_rvv10_gap_without_spin_orbit_coupling_eV": 4.54, "spin_orbit_coupling_included": true, "bare_ionisation_energy_eV": 8.59, "bare_electron_affinity_eV": 3.01}, "film": {"formula": "Hf3Ge", "space_group": "P4_2/n", "lattice_lengths_A": [10.888, 10.888, 5.394], "face": "(100)", "cells_in_the_ending": 1, "outer_planes_before_relaxing": "Hf₂, Hf at 0.6 Å, HfGe at 1.2 Å, Hf at 1.5 Å", "on_the_relaxed_bare_face": "each element's outermost atom lies at a depth of 0.0 Å for Hf and 0.9 Å for Ge", "note": "The lattice lengths are the unstrained crystal's, and the bare levels the strained film's.", "bare_work_function_eV": 3.58}, "fit": "1 cell of Hf₃Ge(100) on 2 of CaWO₄(001), with [001] along [100], in 54.5 Å² and 132 atoms; the film is strained by −3.2% and −4.1% in the plane and +3.0% along its normal", "values": {"electron_barrier_eV": 0.4, "hole_barrier_eV": 5.18, "work_of_separation_J_per_m2": 2.21, "shortest_distance_across_A": 2.05, "interface_dipole_eV": 0.17}, "standard_errors": {"electron_barrier_eV": 0.2, "hole_barrier_eV": 0.2, "interface_dipole_eV": 0.2}, "definitions": {"electron_barrier_eV": "The substrate's conduction edge less the Fermi level.", "hole_barrier_eV": "The Fermi level less the substrate's valence edge.", "work_of_separation_J_per_m2": "The energy to part the interface into two relaxed slabs, with the film still strained.", "shortest_distance_across_A": "The shortest distance between an atom of the substrate and one of the film.", "interface_dipole_eV": "How far joining raises the film's levels against the substrate's, from where a common vacuum level puts them.", "standard_errors": "Rough allowances for tied endings, a field in a slab, charge in r²SCAN's bands or a semimetal's gap on the k-mesh. They aren't statistical, and leave out the method's own error."}, "search": ["the learned potential PET-MAD, with D3's dispersion, relaxed 48 placings of 3 pairs of endings, and has a work of separation of 2.42 J/m² for this one", "CaWO₄ ends, before relaxing and in one cell of its face, in O₂, CaW at 1.0 Å, O₂ at 2.0 Å, O₂ at 2.8 Å", "Hf₃Ge ends, before relaxing and in one cell of its face, in Hf₂, Hf at 0.6 Å, HfGe at 1.2 Å, Hf at 1.5 Å"], "other_endings": ["in the same DFT with Hf₃Ge ending in HfGe, Hf₂ at 0.7 Å, Hf at 1.2 Å, HfGe at 1.8 Å, which ranks 0.42 J/m² behind: electron barrier 1.07 eV, hole barrier 4.51 eV, dipole −0.32 eV and work of separation 1.78 J/m², with a bare work function of 3.75 eV for Hf₃Ge and Hf–O nearest across (its joined cell's furthest atom, of O, moved 0.88 Å)", "in the same DFT with Hf₃Ge ending in HfGe, HfGe at 0.8 Å, Hf₂ at 1.5 Å, Hf at 2.0 Å, which ranks 0.71 J/m² behind: electron barrier 1.34 eV, hole barrier 4.24 eV, dipole −0.26 eV and work of separation 1.50 J/m², with a bare work function of 4.09 eV for Hf₃Ge and Hf–O nearest across (its joined cell's furthest atom, of O, moved 2.04 Å; less sure, for a rearranged joined cell and the start of a reaction or of mixing)"], "bonding": "shortest distance across 2.05 Å (Hf–O, the film's atom first); contacts within 1.17 times their covalent radii and 0.7 Å of both atoms' shortest: Hf–O 18.3 per nm² at 2.05–2.29 Å, Hf–W 1.8 per nm² at 2.76 Å", "structure": {"cell_A": [[5.222, 0.0, 0.0], [0.0, 10.443, 0.0], [0.0, 0.0, 50.4]], "symbols": "O O Ca W O O O O Ca W O O O O Ca W O O O O Ca W O O O O Ca W O O O O Ca W O O O O Ca W O O O O Ca W O O O O Ca W O O O O Ca W O O O O Ca W O O O O Ca W O O O O Ca W O O O O Ca W O O Ge Hf Hf Ge Hf Hf Hf Hf Ge Hf Hf Ge Hf Hf Hf Hf Ge Hf Hf Ge Hf Hf Hf Hf Ge Hf Hf Ge Hf Hf Hf Hf Ge Hf Hf Ge Hf Hf Hf Hf Ge Hf Hf Ge Hf Hf Hf Hf", "substrate_atoms": 84, "positions_from_the_learned_potential_A": [[0.89, 4.07, 7.01], [4.33, 1.17, 7.01], [2.61, 2.61, 8.02], [5.22, 0.0, 8.0], [3.93, 4.31, 8.9], [1.29, 0.91, 8.9], [1.25, 3.47, 9.81], [3.97, 1.75, 9.81], [2.61, 0.0, 10.75], [5.22, 2.61, 10.76], [4.4, 3.86, 11.74], [0.82, 1.36, 11.74], [3.43, 1.35, 12.62], [1.79, 3.87, 12.62], [0.0, 0.0, 13.6], [2.61, 2.61, 13.6], [1.35, 1.79, 14.58], [3.87, 3.43, 14.58], [3.87, 0.82, 15.44], [1.35, 4.4, 15.44], [0.0, 2.61, 16.42], [2.61, 0.0, 16.42], [1.79, 1.26, 17.39], [3.43, 3.96, 17.39], [0.82, 3.96, 18.25], [4.4, 1.26, 18.25], [2.61, 2.61, 19.23], [0.0, 0.0, 19.23], [3.96, 4.4, 20.21], [1.26, 0.82, 20.21], [1.37, 3.42, 21.18], [3.94, 1.7, 21.1], [2.64, 10.4, 21.98], [0.03, 2.53, 21.98], [4.36, 3.76, 22.9], [0.81, 1.33, 23.06], [3.21, 0.62, 25.24], [1.95, 4.04, 25.09], [0.12, 0.11, 24.98], [2.69, 2.47, 25.74], [1.39, 1.3, 26.71], [4.56, 2.83, 25.54], [0.89, 9.29, 7.01], [4.33, 6.39, 7.01], [2.61, 7.83, 8.02], [5.22, 5.23, 8.0], [3.93, 9.54, 8.9], [1.29, 6.13, 8.9], [1.25, 8.69, 9.81], [3.97, 6.97, 9.81], [2.61, 5.22, 10.75], [5.22, 7.83, 10.76], [4.4, 9.08, 11.74], [0.82, 6.58, 11.74], [3.43, 6.57, 12.62], [1.79, 9.09, 12.62], [0.0, 5.22, 13.6], [2.61, 7.83, 13.6], [1.35, 7.01, 14.58], [3.87, 8.65, 14.58], [3.87, 6.04, 15.44], [1.35, 9.63, 15.44], [0.0, 7.83, 16.42], [2.61, 5.22, 16.42], [1.79, 6.48, 17.39], [3.43, 9.18, 17.39], [0.82, 9.18, 18.25], [4.4, 6.48, 18.25], [2.61, 7.83, 19.23], [0.0, 5.22, 19.23], [3.96, 9.63, 20.21], [1.26, 6.04, 20.21], [1.32, 8.63, 21.26], [3.89, 7.07, 21.13], [2.61, 5.31, 22.0], [5.18, 7.84, 22.11], [4.46, 9.15, 23.1], [0.68, 6.52, 23.05], [3.25, 6.47, 24.01], [1.59, 8.98, 25.56], [4.96, 5.01, 24.68], [2.57, 7.29, 25.46], [0.87, 6.46, 26.02], [4.0, 8.47, 26.1], [3.14, 6.76, 43.39], [0.53, 6.04, 43.12], [0.55, 2.9, 42.6], [3.11, 2.15, 42.59], [4.36, 8.65, 41.83], [1.81, 0.02, 41.53], [3.28, 4.68, 41.56], [1.85, 7.39, 40.85], [0.7, 4.82, 40.69], [4.5, 1.16, 40.43], [1.91, 2.51, 39.76], [0.38, 9.23, 39.52], [4.47, 6.65, 39.34], [3.03, 9.35, 38.85], [4.62, 3.61, 38.5], [1.94, 5.52, 38.25], [3.34, 1.35, 37.75], [0.69, 0.67, 37.57], [0.69, 8.18, 37.01], [3.34, 7.5, 36.83], [1.99, 3.34, 36.35], [4.64, 5.26, 36.1], [3.03, 9.95, 35.74], [4.51, 2.19, 35.29], [0.38, 10.06, 35.01], [1.91, 6.37, 34.84], [4.47, 7.72, 34.14], [0.77, 4.02, 33.96], [1.87, 1.45, 33.69], [3.35, 4.12, 33.24], [1.74, 8.83, 32.88], [4.37, 0.32, 32.64], [3.07, 6.59, 32.1], [0.51, 5.89, 31.98], [0.45, 2.99, 31.35], [3.01, 2.33, 31.26], [4.49, 8.51, 30.79], [1.72, 0.05, 30.6], [3.38, 4.8, 30.07], [1.95, 7.48, 29.56], [0.77, 4.95, 29.36], [4.36, 0.93, 29.43], [1.97, 2.35, 28.5], [0.39, 9.29, 28.42], [4.55, 6.88, 27.51], [2.72, 9.97, 26.98], [4.57, 3.35, 27.55], [2.18, 5.09, 27.07]], "relaxed_positions_A": [[0.89, 4.07, 7.01], [4.33, 1.17, 7.01], [2.61, 2.61, 8.02], [5.22, 0.0, 8.0], [3.93, 4.31, 8.9], [1.29, 0.91, 8.9], [1.25, 3.47, 9.81], [3.97, 1.75, 9.81], [2.61, 0.0, 10.75], [5.22, 2.61, 10.76], [4.4, 3.86, 11.74], [0.82, 1.36, 11.74], [3.43, 1.35, 12.62], [1.79, 3.87, 12.62], [0.0, 0.0, 13.6], [2.61, 2.61, 13.6], [1.35, 1.79, 14.58], [3.87, 3.43, 14.58], [3.87, 0.82, 15.44], [1.35, 4.4, 15.44], [0.0, 2.61, 16.42], [2.61, 0.0, 16.42], [1.79, 1.26, 17.39], [3.43, 3.96, 17.39], [0.82, 3.96, 18.25], [4.4, 1.26, 18.25], [2.61, 2.61, 19.23], [0.0, 0.0, 19.23], [3.96, 4.4, 20.21], [1.26, 0.82, 20.21], [1.37, 3.43, 21.09], [3.94, 1.67, 21.04], [2.65, 10.4, 22.08], [0.05, 2.51, 21.91], [4.39, 3.73, 22.84], [0.83, 1.33, 23.01], [3.18, 0.67, 25.1], [2.05, 4.11, 24.92], [0.11, 0.14, 24.98], [2.67, 2.51, 25.66], [1.43, 1.28, 26.62], [4.58, 2.85, 25.48], [0.89, 9.29, 7.01], [4.33, 6.39, 7.01], [2.61, 7.83, 8.02], [5.22, 5.23, 8.0], [3.93, 9.54, 8.9], [1.29, 6.13, 8.9], [1.25, 8.69, 9.81], [3.97, 6.97, 9.81], [2.61, 5.22, 10.75], [5.22, 7.83, 10.76], [4.4, 9.08, 11.74], [0.82, 6.58, 11.74], [3.43, 6.57, 12.62], [1.79, 9.09, 12.62], [0.0, 5.22, 13.6], [2.61, 7.83, 13.6], [1.35, 7.01, 14.58], [3.87, 8.65, 14.58], [3.87, 6.04, 15.44], [1.35, 9.63, 15.44], [0.0, 7.83, 16.42], [2.61, 5.22, 16.42], [1.79, 6.48, 17.39], [3.43, 9.18, 17.39], [0.82, 9.18, 18.25], [4.4, 6.48, 18.25], [2.61, 7.83, 19.23], [0.0, 5.22, 19.23], [3.96, 9.63, 20.21], [1.26, 6.04, 20.21], [1.3, 8.64, 21.21], [3.94, 7.04, 21.06], [2.62, 5.28, 22.05], [5.18, 7.82, 22.09], [4.48, 9.14, 23.06], [0.77, 6.53, 23.02], [3.39, 6.54, 23.86], [1.62, 8.97, 25.45], [5.01, 4.99, 24.61], [2.63, 7.31, 25.33], [0.88, 6.52, 25.9], [4.0, 8.5, 26.01], [3.11, 6.82, 43.3], [0.5, 6.1, 43.03], [0.52, 2.96, 42.51], [3.09, 2.21, 42.5], [4.33, 8.72, 41.74], [1.78, 0.08, 41.44], [3.26, 4.75, 41.47], [1.82, 7.45, 40.76], [0.68, 4.88, 40.6], [4.47, 1.22, 40.34], [1.88, 2.57, 39.67], [0.36, 9.29, 39.42], [4.44, 6.71, 39.25], [3.0, 9.42, 38.76], [4.6, 3.67, 38.41], [1.91, 5.58, 38.16], [3.31, 1.41, 37.66], [0.67, 0.74, 37.48], [0.67, 8.25, 36.92], [3.31, 7.57, 36.74], [1.96, 3.4, 36.26], [4.61, 5.32, 36.01], [3.0, 10.02, 35.65], [4.48, 2.25, 35.2], [0.36, 10.13, 34.92], [1.88, 6.43, 34.75], [4.44, 7.78, 34.05], [0.74, 4.09, 33.87], [1.84, 1.51, 33.6], [3.32, 4.19, 33.15], [1.71, 8.89, 32.79], [4.35, 0.37, 32.55], [3.03, 6.63, 32.01], [0.47, 5.95, 31.88], [0.4, 3.07, 31.25], [2.96, 2.41, 31.15], [4.49, 8.56, 30.71], [1.61, 0.15, 30.5], [3.36, 4.83, 29.95], [1.92, 7.56, 29.51], [0.77, 5.03, 29.27], [4.31, 0.99, 29.34], [1.87, 2.38, 28.39], [0.34, 9.36, 28.31], [4.67, 6.9, 27.41], [2.71, 9.97, 26.89], [4.57, 3.42, 27.45], [2.18, 5.13, 26.96]], "largest_force_eV_per_A": 0.072}, "notes_on_the_results": {"warnings": ["The Fermi level has reached r²SCAN's own conduction band, whose carriers hold it back, so the barriers are less sure. The edges are read just behind the relaxed atoms.", "The joined cell has rearranged, moving an atom of O in CaWO₄ by 1.6 Å, and another search could end elsewhere."]}, "run_times": ["structure search with the learned potential PET-MAD and D3 (132 atoms): 364 s on 16 vCPUs (AMD EPYC).", "r²SCAN+rVV10 potentials and edges of a bulk crystal in our DFT code (12 atoms): 8 s on 16 vCPUs (Intel Xeon).", "HSE06 band edges of a bulk crystal in our DFT code (12 atoms): 14 s on 16 vCPUs (AMD EPYC).", "r²SCAN+rVV10 relaxation of a slab in our DFT code, 7 runs (48 to 132 atoms): 84 to 2,831 s each on 16 vCPUs (Intel Xeon).", "r²SCAN+rVV10 single point of a slab in our DFT code, 7 runs (48 to 132 atoms): 125 to 841 s each on 16 vCPUs (Intel Xeon)."]}